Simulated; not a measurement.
{"series": "Pairs of As on a site of Ga with a defect on a site of As in zinc-blende GaAs, at the charge 0", "what_changes": "the partner", "about": "These values are gathered from the members' own records, and the series may have further members that aren't given here. A pair of members is compared in the methods that have both. The methods disagree on it if two put it in opposite orders, each by more than any stated margin, and it's otherwise too close to tell if one is within that margin. Signs are counted likewise. A percentage is null where the mean size is within the margin. Agreement between methods doesn't show that they're right.", "quantities": [{"quantity": "the relaxation volume, in Å³", "methods_and_checks": ["Plane-wave PAW DFT, from supercells' stresses, with each method on its own lattice. Against measurements, and as a share of their mean size, HSE06 missed the volumes of 12 dopants in Si, Ge, GaAs and diamond by 20% on average, the pressure shifts of 16 levels in Si, Ge, GaAs and InP by 19%, and the traceless dipoles of 6 defects in Si and diamond by 26%, with every clear sign right. Most of those levels' shifts are largely the band's own. No other host was checked, and so no oxide or nitride."], "members": [{"member": "C on a site of As", "HSE06": -21.6, "DD-r²SCAN": -20.1, "r²SCAN": -20.0}, {"member": "Ga on a site of As", "HSE06": 5.7, "DD-r²SCAN": 5.4, "r²SCAN": 5.5}, {"member": "N on a site of As", "HSE06": -18.2, "DD-r²SCAN": -17.1, "r²SCAN": -17.1}, {"member": "Te on a site of As", "HSE06": 18.2, "DD-r²SCAN": 19.0, "r²SCAN": 19.5}], "agreement": {"margin": 0.7, "all methods": {"on_each_member's_sign": {"agree": 4, "disagree": 0}, "on_each_pair's_order": {"agree": 6, "disagree": 0}}, "DD-r²SCAN against HSE06": {"on_each_member's_sign": {"agree": 4, "disagree": 0}, "on_each_pair's_order": {"agree": 6, "disagree": 0}, "mean_difference": 0.775, "mean_absolute_difference_as_percent_of_the_mean_size": 5.8, "mean_absolute_difference_in_changes_between_members_as_percent_of_their_mean_size": 4.0}, "r²SCAN against HSE06": {"on_each_member's_sign": {"agree": 4, "disagree": 0}, "on_each_pair's_order": {"agree": 6, "disagree": 0}, "mean_difference": 0.95, "mean_absolute_difference_as_percent_of_the_mean_size": 6.6, "mean_absolute_difference_in_changes_between_members_as_percent_of_their_mean_size": 3.9}}}]}